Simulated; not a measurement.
{"what": "One Ar atom of 50 eV hits a rearranged form of amorphous Al₂O₃ with F, along the normal, as an ion from a plasma would", "aimed_at": "a point 0.1 Å from the highest Al atom", "series": "Other records change one of the energy, the projectile, the angle, the aim and the surface.", "method": "Born–Oppenheimer dynamics on r²SCAN forces from plane-wave PAW DFT in VASP, at a cutoff of 400 eV, with the PAW files Al_GW, O_GW_new, H_GW, F_GW_new and Ar_GW, the Γ point, Gaussian smearing of 0.08 eV and no dipole correction. Our script moved the atoms by velocity Verlet, with a varying time step. The slab was relaxed in r²SCAN, to forces of 0.04 eV/Å, and starts at rest, with no thermal or zero-point motion. The Ar arrives as a neutral atom with 50 eV far from the surface, and stands for an ion that has been neutralised on its way in. The atoms at the slab's back are on weak springs, with friction and a mass of at least 16 daltons, so that they take up the shock as a deep solid would. Atoms over 6.0 Å to the side of the first contact have a weaker friction, which takes up what would have spread sideways, unless the projectile has touched them or they're off their sites. Spin-polarised states are tried as atoms come loose. They're also tried every 70 steps while a bond is broken. From 216 fs on, up to 32 more trials come every four steps while a recoil of B, C, N, O, S, Se, Mo or W that has been torn from its bonds has no moment, or has come back with a high spin (when a lower one is tried), and up to 20 of them every ten steps while a bond is broken and there's no spin. A torn recoil counts as loose. If a trial's state is lower, and the atom or group that gains the moment is loose, that gets the difference back as motion, having been pulled back by too high a state. Otherwise the difference is lost. Whatever comes clear of the slab is taken out of the cell, and its energy is corrected for the rest of its way by calculating it and the slab apart. The run ends 60 fs after the last atom had 1 eV or was on its way out, or at a limit of time or steps. It goes on for up to 510 fs after the hardest collision while a halogen, or a projectile heavier than He, is driven in and most of the energy is potential, since it may then rebound. This one first stopped at 289 fs, and was continued in case a displaced atom had been slow only at its turning point. If a bond has changed, an atom other than H is over 2 Å from its place, or the slab has gained or lost an atom, it's then relaxed with its back held, which is a sudden quench.", "surface": "The slab was cut from a glass that the learned potential PET-MAD-S 1.6 quenched from the melt, and that r²SCAN+rVV10 relaxed to zero stress. Its lower part is held, and carries three split water molecules. That potential placed the water, and annealed the slab, and r²SCAN+rVV10 then chose among several forms. The top's F atoms took the places of the hydroxyls from four split water molecules. This is one patch of 1.1 nm² of one glass, whose sites differ from each other and from other patches'. All that, and any count in its name, describes the surface as it was first made. A further search with nothing added, on learned potentials and then in DFT, found a rearranged form, which is the start here. Its energy against the first, in eV a cell, is -1.16 in r²SCAN+rVV10, -1.45 in RPBE and -1.20 in rev-vdW-DF2. Back bonds broken: 5 Al–O and 3 Al–F. New ones: 3 Al–F and 3 Al–O. Some F has gone into the slab, down to 3.6 Å under its top cation. A real surface needn't have this form. For this impact it was repeated sideways, to 2 times the area. The cell is Al₇₂O₁₀₆F₁₆H₁₂, over 222 Å², and 11.4 Å thick. Here only 60 atoms count as its back, and the rest are free.", "known_errors": "This is one trajectory, and no yield or mean. The first collision changes smoothly with the aim and the energy, but what leaves and what damage stays can change wholly with a shift of a few tenths of an Å, as a real surface's vibrations would bring. The surface is undamaged, where one under a plasma is soon disordered. The electrons stay in their ground state, so an ion's neutralisation energy and any heating of the electrons are left out. Along the part of its path that lies no more than 1 Å outside the slab, Lindhard and Scharff's formula puts the projectile's loss to them at 1.1 eV (2% of its energy), which is only a rough guide for so slow an atom, and ignores the slab's gap, which should lessen it. The usual cells' sizes and frictions were tested with the learned potential NEP89 and a ZBL repulsion, on 780 impacts of Ar at 25 to 75 eV on 13 surfaces, against cells of about 800 to 1,500 atoms, which for the amorphous ones were wider but no deeper. The projectile's fate was the same in 97%, and the energy that it kept differed by a mean 0.4% of the impact's. Where either cell lost an atom off its top, both lost as many in about 70%. The counts of broken bonds differed by 28% of their mean. This sort of impact hasn't been checked against measurements.", "depths": "Depths count down from the host's top, which is the highest atom of its own elements in the slab at rest, outside any loose molecule, and are negative above that. Bonds are judged by distance.", "first_atoms_near_the_line_of_flight_in_r²SCAN": [{"atom": "F", "depth_Å": -1.32, "off_the_line_by_Å": 0.84, "bonded_to": "1 Al", "its_shortest_bond_Å": 1.64, "Bader_charge_e": -0.85}, {"atom": "Al", "depth_Å": 0.03, "off_the_line_by_Å": 0.1, "bonded_to": "3 O and 1 F", "its_shortest_bond_Å": 1.64, "Bader_charge_e": 2.48}, {"atom": "O", "depth_Å": 0.0, "off_the_line_by_Å": 1.89, "bonded_to": "3 Al", "its_shortest_bond_Å": 1.79, "Bader_charge_e": -1.66}, {"atom": "O", "depth_Å": 0.72, "off_the_line_by_Å": 1.57, "bonded_to": "3 Al", "its_shortest_bond_Å": 1.74, "Bader_charge_e": -1.63}], "outcome_in_r²SCAN": "The Ar is reflected, and keeps 1.72 eV (3.4% of its energy). Nothing else leaves within 537 fs. Once relaxed, atoms of the slab that have moved by over 1 Å: 3 Al and 2 F (the deepest began 3.1 Å beneath the host's top). The furthest move is 2.56 Å. Bonds between its remaining atoms that are broken: 3 Al–O and 3 Al–F. New ones: 6 Al–O and 2 Al–F (1.64 to 2.14 Å).", "the_trajectory_in_r²SCAN": {"fs": 537, "steps": 246, "the_projectile's_greatest_depth_Å": -0.92, "its_closest_approaches_Å": {"Al": 1.54, "F": 1.47, "O": 1.88}, "what_came_clear": [{"what": "Ar", "through": "the top", "clear_after_fs": 150, "kinetic_energy_far_away_eV": 1.72, "degrees_from_the_normal": 42, "turned_by_degrees": 138, "cost_of_the_rest_of_its_way_when_taken_out_eV": 0.02}], "greatest_kinetic_energy_of_one_of_the_slab's_atoms_eV": {"Al": {"in_the_trajectory": 11.52, "from_a_head-on_collision_of_two_free_atoms": 48.12}, "O": {"in_the_trajectory": 4.23, "from_a_head-on_collision_of_two_free_atoms": 40.84}, "F": {"in_the_trajectory": 20.9, "from_a_head-on_collision_of_two_free_atoms": 43.68}}, "where_the_energy_is_at_the_end_eV": {"the_motion_of_all_that_left": 1.72, "the_motion_of_all_that_stayed": 7.82, "potential_energy": 9.59, "taken_up_by_friction": 31.85, "lost_by_the_total's_error": -0.98}, "some_steps": {"columns": ["fs", "the projectile's depth, Å", "its kinetic energy, eV", "its nearest atom, Å", "the slab's kinetic energy, eV", "the potential energy, eV"], "rows": [[0.8, -4.44, 50.02, "F 3.23", 0.0, -0.02], [5.0, -3.79, 49.87, "F 2.61", 0.0, 0.12], [9.2, -3.14, 48.3, "F 2.02", 0.03, 1.64], [13.4, -2.52, 39.87, "F 1.56", 1.42, 8.7], [19.0, -1.84, 26.26, "F 1.62", 14.98, 8.68], [25.6, -1.26, 13.21, "Al 1.54", 25.12, 11.63], [36.5, -0.95, 4.19, "O 2.04", 34.22, 11.57], [51.8, -0.94, 3.13, "Al 2.22", 26.75, 20.04], [70.7, -1.12, 1.44, "F 2.17", 21.69, 26.8], [116.0, -2.0, 1.77, "Al 3.49", 20.16, 24.87], [138.0, -2.48, 1.75, "F 3.83", 17.19, 25.99], [178.2, null, null, null, 16.1, 24.02], [511.5, null, null, null, 8.53, 9.79]]}}, "the_hardest_collision": {"about": "The step with the greatest force on the projectile, before anything had left. Its potential energy counts from the slab at rest and the projectile far away, and is a single point in each method on r²SCAN's structures.", "fs": 25.6, "depth_Å": -1.26, "nearest_atom": "Al", "distance_Å": 1.54, "r²SCAN_force_eV_per_Å": 38.5, "the_projectile's_kinetic_energy_eV": 13.21, "potential_energy_eV": {"r²SCAN": 11.63, "r²SCAN+rVV10": 11.46, "PBEsol": 11.24, "RPBE": 12.33}, "the_methods'_spread": "1.09 eV, which is 2% of the impact's energy"}, "afterwards": {"about": "The slab was relaxed in r²SCAN to forces of 0.06 eV/Å, which can leave a few tenths of an eV of strain. The lasting energy is that of this slab, and of each atom or group that was taken out, relaxed and at rest, over the untouched slab's and the free projectile's. The other methods' are single points on r²SCAN's structures.", "lasting_energy_eV (negative is downhill)": {"r²SCAN": 1.8, "r²SCAN+rVV10": 1.76, "PBEsol": 1.42, "RPBE": 1.39}, "methods_on_its_sign": "they agree", "starting_places_with_no_like_atom_within_1_Å": "3 Al and 2 F", "the_furthest_moves_of_over_1_Å": ["F from 0.84 -0.04 1.32 to 2.70 -1.46 0.29", "Al from 1.81 -1.39 -2.23 to 3.23 -2.20 -1.08", "Al from -0.09 -0.03 -0.03 to -0.59 -0.34 -1.30", "Al from 1.06 -4.13 -3.15 to 0.59 -3.03 -2.86", "F from -0.76 0.61 -2.94 to -1.54 -0.05 -2.79"]}, "starting_structure": {"about": "36 atoms at and beneath the first contact, relaxed in r²SCAN. All places are in Cartesian Å, with x and y from the aim, and z from the host's top. The line of flight crosses x = y = 0 at z = -0.03.", "cell": [[10.29, 10.699, 0.0], [-10.437, 10.699, 0.0], [0.0, 0.0, 25.4]], "r²SCAN_gap_on_these_k-points_eV": 4.71, "atoms": ["F 0.84 -0.04 1.32", "F -3.97 0.48 1.28", "F -0.63 -3.35 0.71", "O -1.75 -0.73 0.00", "Al -0.09 -0.03 -0.03", "Al -3.21 0.27 -0.18", "F -0.14 4.09 -0.18", "Al -1.12 -2.36 -0.52", "O -0.24 1.56 -0.72", "O -2.91 1.94 -0.84", "Al -1.38 2.95 -0.97", "O 0.38 -1.46 -1.09", "O -4.14 -0.83 -1.27", "O -2.56 4.35 -1.28", "O -2.47 -3.30 -1.28", "O 4.67 1.48 -1.32", "O 1.94 2.93 -1.50", "Al -4.09 -2.59 -1.58", "Al -3.96 3.23 -1.60", "Al 0.94 4.45 -1.61", "Al 3.66 2.79 -1.72", "F 1.83 0.42 -1.94", "O -0.16 -4.71 -2.01", "Al 4.90 -0.02 -2.14", "Al 1.81 -1.39 -2.23", "Al 0.72 1.77 -2.27", "O 2.26 -3.10 -2.45", "O -0.38 3.31 -2.53", "O 3.66 -1.18 -2.54", "F -0.76 0.61 -2.94", "Al 1.06 -4.13 -3.15", "O -1.79 -2.10 -3.55", "O 0.89 -1.23 -3.78", "Al -0.81 -0.79 -3.98", "O 1.10 2.01 -4.11", "Al -0.14 3.32 -4.34"]}, "run_times": ["r²SCAN relaxation in VASP (206 atoms): 4,001 s on 32 vCPUs (AMD EPYC).", "single points of a free atom or molecule in VASP, in several spin states (r²SCAN) (1 atoms): 32 s on 16 vCPUs (AMD EPYC).", "a leg of a r²SCAN trajectory in VASP, 8 runs (207 atoms): 3,286 to 7,503 s each on 32 vCPUs (AMD EPYC, Intel Xeon).", "r²SCAN relaxation in VASP, after an impact, 2 runs (206 atoms): 7,471 to 10,144 s each on 32 vCPUs (AMD EPYC).", "single points in VASP (r²SCAN, r²SCAN+rVV10, PBEsol, RPBE), 3 runs (206 to 207 atoms): 451 to 693 s each on 32 vCPUs (AMD EPYC).", "single points of a free atom or molecule in VASP, in several spin states (r²SCAN, r²SCAN+rVV10, PBEsol, RPBE) (1 atoms): 54 s on 16 vCPUs (AMD EPYC).", "r²SCAN single point in VASP, with Bader's charges by critic2 (206 atoms): 301 s on 32 vCPUs (AMD EPYC)."]}